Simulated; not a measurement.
{"title": "Electromigration barriers: the Re antisite with a vacancy in Re2Al", "crystal": {"formula": "Re2Al", "structure": "C11b", "space group": "I4/mmm (139)", "r²SCAN conventional cell's edges in Å, and its angles": [2.984, 2.984, 9.567, 90.0, 90.0, 90.0]}, "method": "Plane-wave PAW DFT in our DFT code, in a periodic cell of 96 sites, at the perfect crystal's lattice at 0 K, with no spin–orbit coupling or zero-point energy. The learned potential PET-MAD proposed the starting structures, and gives none of the values. Structures and vibrations are r²SCAN's, without spin, with 0.25 eV of Gaussian smearing and k-points about 0.21 Å⁻¹ apart. Energies are single points on an interpolated mesh that is three times as fine, extrapolated from 0.15 eV of smearing to none, each with a search for lower electronic and magnetic states at 0.37 Å⁻¹. PBEsol and RPBE take those structures, scaled to their own volumes of the crystal. The smooth cutoff's middle is 420 eV in r²SCAN and 360 eV in the others. Each energy is corrected to zero pressure, by r²SCAN's stress and bulk modulus. The vibrations of the saddle of hop 17 were run separately, in 9 minutes on an H100, and aren't among its listed runs.", "lab_check": "This method missed its lab check. The main method differed from the measured values of 12 energies of vacancies' formation and migration by 12% on average; 5 elements' activation energies of self-diffusion by 3% on average; 5 elements' diffusion coefficients at high temperatures by a factor of 6.9 on average (all too low); 7 tracers' activation energies in compounds by 27% on average (5 too high); and 4 tracers' diffusion coefficients in compounds by a factor of 110 on average (all too low). Those are in Al, Co, Cu, Mo, MoSi2, Ni2Si, Ni3Al, NiAl, TiAl and W, and we found no firm value for Ru, Rh or Ir. Only the compounds' tracers were outside our limits. Compounds were taken as exactly stoichiometric, though a slight excess of one element can move their energies by more than these misses.", "our_tests": "In r²SCAN, in five or six crystals of high symmetry, cells of over twice the size moved 24 single defects' formation energies by 2% on average (0.13 eV at most), and 10 vacancies' barriers by 2% (0.08 eV). One of those cells' 9 searches for an interstitial missed its lowest form, by 0.2 eV. Denser k-points moved such energies by under 1% on average, and prefactors by up to threefold. A second search, on another potential, repeated 20 of 20 defects' barriers, and VASP's single points differed on 13 by under 1% on average (0.04 eV at most). A search can still miss a lower form or route. ", "about": "As this defect travels it carries 2 Al atoms the other way and 1 Re atom with it. A migration barrier is the highest saddle of the lowest route found on which the defect advances without end, over the lowest form that has the same atoms, which needn't lie on that route. How much it carries depends on its number too, so the activation energy adds its formation energy, with atoms taken from or given to the bulk. That is an effective energy at 300 °C, with the chemical potentials that the bulk's single defects set at the exact composition. Rates are from classical harmonic transition-state theory, with the forms in equilibrium with each other, and are poor for barriers under about 0.15 eV. All methods use r²SCAN's vibrations of all the free atoms, in which any mode under 1.0 THz counts as that, but for a saddle's unstable one. Diffusion is that of a walk on the listed hops. A hop with no prefactor of its own takes that of r²SCAN's limiting one, and a form with no vibrations of its own takes the entropy of r²SCAN's lowest. The walk's count of parallel paths can be threefold off. The temperatures stand for a working chip, an accelerated test and the hottest step in making its wiring, at zero pressure. The current's force isn't calculated here. Lengths are in Å, volumes in Å³, charges in e and moments in μB. Bader charges are rough, and are left out where the program found their basins unstable.", "search": {"about": "The potential tried hops of near atoms of either element into an empty site, and of two in a chain where one alone fell back. The defect had to stay within about 5 Å across, with at most three further misplaced atoms or empty sites. It sought no saddle over 7 eV. r²SCAN screened the likely hops by single points, and refined the lowest routes by climbing-image elastic bands.", "on the potential": {"forms": 309, "elastic bands": 1749}, "in r²SCAN": {"single points": 57, "relaxations": 23, "elastic bands": 26}}, "effective formation energy of its lowest form, eV": {"r²SCAN": 4.01, "PBEsol": 4.13, "RPBE": 3.73, "spread": "0.40 eV, or 10% of their mean size"}, "binding energy of form 1 against its parts far apart (Al vacancy and Re on Al's site), in eV, positive if bound": {"r²SCAN": 0.24, "PBEsol": 0.25, "RPBE": 0.22}, "supercell": [[0.0, -11.9363, 0.0], [-11.9363, 0.0, 0.0], [-5.9681, -5.9681, -9.5668]], "perfect crystal, in r²SCAN": {"Al": {"mean Bader charge": 2.13, "mean Bader volume": 4.7}, "Re": {"mean Bader charge": -1.06, "mean Bader volume": 19.0}}, "forms, with energies over each method's lowest": [{"form": 1, "energy, eV": {"r²SCAN": 0.0, "PBEsol": 0.0, "RPBE": 0.0}, "in r²SCAN": {"parts": [{"part": "Al vacancy", "neighbours": {"Re": "4 at 2.62, 4 at 2.64, 1 at 2.96, 2 at 3.11", "Al": "1 at 2.97, 2 at 3.00"}, "neighbours in the perfect cell": {"Re": "8 at 2.66, 2 at 3.16", "Al": "4 at 2.98"}, "neighbours' mean Bader charges": {"Re": -0.65, "Al": 2.07}}, {"part": "Re on Al's site", "neighbours": {"Re": "4 at 2.63, 4 at 2.68, 2 at 3.12", "Al": "2 at 3.03, 1 at 3.06"}, "Bader charge": -0.23, "Bader volume": 16.2}], "the parts' distances from each other, from an antisite's lattice site": [2.98], "structure": {"elements, in order": "Al30Re65", "positions": [[-7.4779, -13.4288, -4.7836], [-4.5256, -13.4286, -4.7834], [-13.427, -10.403, -4.7834], [-10.4188, -10.4308, -4.7836], [-7.4594, -10.444, -4.7835], [-4.5006, -10.4195, -4.7836], [-13.4287, -7.46, -4.7833], [-10.444, -7.4601, -4.7834], [-8.942, -8.9508, 0.0103], [-7.4573, -7.46, -4.7831], [-5.9721, -8.9454, 0.017], [-4.4771, -7.46, -4.7829], [-2.9827, -8.9519, 0.0047], [-0.0066, -8.957, 0.0], [-13.4271, -4.5172, -4.7833], [-10.4186, -4.4897, -4.7838], [-8.9421, -5.9697, 0.0106], [-7.4594, -4.4763, -4.7832], [-5.9722, -5.975, 0.0171], [-4.5006, -4.5009, -4.7832], [-2.9827, -5.9685, 0.0049], [-0.0065, -5.9635, 0.0002], [-8.9513, -2.9833, -0.0047], [-5.9748, -2.9884, 0.0], [-2.9735, -2.9822, -0.0103], [-0.004, -2.9767, -0.0171], [-8.9511, -0.0007, -0.0048], [-5.9746, 0.0044, -0.0002], [-2.9737, -0.0019, -0.0106], [-0.0038, -0.0072, -0.0174], [-1.4868, -1.4921, -1.6648], [-7.458, -7.4601, -7.9589], [-10.4407, -1.492, -1.6698], [-16.4135, -7.4601, -7.9529], [-7.4663, -1.4919, -1.6374], [-13.429, -7.4601, -7.9518], [-4.4761, -1.492, -1.619], [-10.4428, -7.4601, -7.9522], [-1.485, -10.4544, -1.6387], [-7.4669, -16.4089, -7.9354], [-10.4429, -10.4459, -1.6316], [-16.4135, -16.4149, -7.9547], [-7.4671, -10.4483, -1.6316], [-13.4213, -16.4026, -7.9284], [-4.4771, -10.4422, -1.6123], [-10.4428, -16.4111, -7.9356], [-1.4925, -7.4602, -1.6149], [-7.4661, -13.4285, -7.9299], [-10.443, -7.4602, -1.6146], [-16.4126, -13.4285, -7.9481], [-14.9398, -14.9288, -6.3779], [-3.0035, -2.9925, -3.1892], [-7.4584, -7.4603, -1.6077], [-13.4232, -13.4283, -7.9028], [-11.9055, -14.9237, -6.3565], [-11.9054, -2.9875, -3.2109], [-4.4769, -7.4602, -1.6134], [-10.4407, -13.4284, -7.8977], [-8.9623, -14.9159, -6.3849], [-8.9625, -2.9794, -3.1824], [-5.9658, -14.9232, -6.4054], [-5.9659, -2.9868, -3.1613], [-1.4848, -4.4659, -1.6385], [-7.4669, -10.4479, -7.9353], [-10.4431, -4.4744, -1.6314], [-16.4136, -10.4417, -7.9545], [-14.9399, -11.9279, -6.3779], [-3.0037, -11.9279, -3.1894], [-7.4673, -4.4721, -1.6313], [-13.4214, -10.454, -7.9284], [-11.9057, -11.933, -6.3564], [-11.9056, -11.9331, -3.2108], [-4.4771, -4.4782, -1.6118], [-10.443, -10.4456, -7.9354], [-8.9624, -11.9411, -6.3848], [-8.9624, -11.9411, -3.1828], [-5.9659, -11.9337, -6.4053], [-5.9659, -11.9337, -3.1618], [-14.9236, -8.9508, -6.4064], [-2.9873, -8.9509, -3.1602], [-11.9323, -8.9472, -6.4046], [-11.9322, -8.9473, -3.1622], [-8.9487, -8.9434, -6.4034], [-8.9488, -8.9435, -3.1632], [-5.9703, -8.9475, -6.4061], [-5.9703, -8.9476, -3.1599], [-14.9236, -5.9693, -6.4064], [-2.9872, -5.9693, -3.1598], [-11.9321, -5.973, -6.4047], [-11.9322, -5.973, -3.162], [-8.9486, -5.9769, -6.4034], [-8.9488, -5.9768, -3.1629], [-5.9703, -5.9728, -6.4062], [-5.9703, -5.9727, -3.1596], [-13.3996, -13.4284, -4.7838]]}}}, {"form": 2, "energy, eV": {"r²SCAN": 0.23, "PBEsol": 0.22, "RPBE": 0.21}, "in r²SCAN": {"parts": ["Al vacancy", "Re on Al's site"], "the parts' distances from each other, from an antisite's lattice site": [4.22]}}, {"form": 3, "energy, eV": {"r²SCAN": 0.25, "PBEsol": 0.24, "RPBE": 0.22}, "in r²SCAN": {"parts": ["Al vacancy", "Re on Al's site"], "the parts' distances from each other, from an antisite's lattice site": [5.23]}}, {"form": 4, "energy, eV": {"r²SCAN": 0.67, "PBEsol": 0.72, "RPBE": 0.65}, "in r²SCAN": {"parts": ["Re vacancy", "Re on Al's site", "Re on Al's site"], "the parts' distances from each other, from an antisite's lattice site": [3.16, 2.66, 5.23]}}, {"form": 5, "energy, eV": {"r²SCAN": 0.94, "PBEsol": 0.96, "RPBE": 0.88}, "in r²SCAN": {"parts": ["Re vacancy", "Re on Al's site", "Re on Al's site"], "the parts' distances from each other, from an antisite's lattice site": [3.16, 5.27, 4.22]}}, {"form": 6, "energy, eV": {"r²SCAN": 1.17, "PBEsol": 1.16, "RPBE": 1.1}, "in r²SCAN": {"parts": ["Re vacancy", "Re on Al's site", "Re on Al's site"], "the parts' distances from each other, from an antisite's lattice site": [2.66, 2.66, 2.98]}}, {"form": 7, "energy, eV": {"r²SCAN": 1.23, "PBEsol": 1.24, "RPBE": 1.17}, "in r²SCAN": {"parts": ["Re vacancy", "Re on Al's site", "Re on Al's site"], "the parts' distances from each other, from an antisite's lattice site": [2.66, 2.66, 4.22]}}, {"form": 8, "energy, eV": {"r²SCAN": 1.29, "PBEsol": 1.29, "RPBE": 1.21}, "in r²SCAN": {"parts": ["Re vacancy", "Re on Al's site", "Re on Al's site"], "the parts' distances from each other, from an antisite's lattice site": [2.66, 4.99, 4.22]}}, {"form": 9, "energy, eV": {"r²SCAN": 1.33, "PBEsol": 1.33, "RPBE": 1.24}, "in r²SCAN": {"parts": ["Re vacancy", "Re on Al's site", "Re on Al's site"], "the parts' distances from each other, from an antisite's lattice site": [3.16, 4.35, 2.98]}}, {"form": 10, "energy, eV": {"r²SCAN": 1.54, "PBEsol": 1.59, "RPBE": 1.49}, "in r²SCAN": {"parts": ["Al vacancy", "Al on Re's site", "Re on Al's site", "Re on Al's site"], "the parts' distances from each other, from an antisite's lattice site": [2.66, 5.23, 2.98, 3.16, 2.66, 5.23]}}, {"form": 11, "energy, eV": {"r²SCAN": 1.55, "PBEsol": 1.54, "RPBE": 1.45}, "in r²SCAN": {"parts": ["Re vacancy", "Re on Al's site", "Re on Al's site"], "the parts' distances from each other, from an antisite's lattice site": [2.66, 4.99, 2.98]}}, {"form": 12, "energy, eV": {"r²SCAN": 1.64, "PBEsol": 1.68, "RPBE": 1.57}, "in r²SCAN": {"parts": ["Al vacancy", "Al on Re's site", "Re on Al's site", "Re on Al's site"], "the parts' distances from each other, from an antisite's lattice site": [2.66, 5.23, 4.22, 3.16, 2.66, 5.23]}}, {"form": 13, "energy, eV": {"r²SCAN": 1.95, "PBEsol": 2.0, "RPBE": 1.84}, "in r²SCAN": {"parts": ["Re vacancy", "Al on Re's site", "Re on Al's site", "Re on Al's site", "Re on Al's site"], "the parts' distances from each other, from an antisite's lattice site": [2.62, 3.16, 2.66, 5.27, 2.66, 3.16, 2.66, 5.23, 4.22, 5.23]}}, {"form": 14, "energy, eV": {"r²SCAN": 2.09, "PBEsol": 2.12, "RPBE": 1.96}, "in r²SCAN": {"parts": ["Re vacancy", "Al on Re's site", "Re on Al's site", "Re on Al's site", "Re on Al's site"], "the parts' distances from each other, from an antisite's lattice site": [2.62, 3.16, 2.66, 4.35, 2.66, 3.16, 2.66, 5.23, 2.98, 5.23]}}, {"form": 15, "energy, eV": {"r²SCAN": 2.14, "PBEsol": 2.15, "RPBE": 2.03}, "in r²SCAN": {"parts": ["Al vacancy", "Al on Re's site", "Re on Al's site", "Re on Al's site"], "the parts' distances from each other, from an antisite's lattice site": [2.66, 5.23, 5.23, 3.16, 5.27, 4.22]}}, {"form": 16, "energy, eV": {"r²SCAN": 2.21, "PBEsol": 2.25, "RPBE": 2.07}, "in r²SCAN": {"parts": ["Re vacancy", "Al on Re's site", "Re on Al's site", "Re on Al's site", "Re on Al's site"], "the parts' distances from each other, from an antisite's lattice site": [2.62, 2.66, 3.16, 2.66, 3.16, 2.66, 5.27, 5.23, 4.22, 5.23]}}, {"form": 17, "energy, eV": {"r²SCAN": 2.25, "PBEsol": 2.27, "RPBE": 2.1}, "in r²SCAN": {"parts": ["Re vacancy", "Al on Re's site", "Re on Al's site", "Re on Al's site", "Re on Al's site"], "the parts' distances from each other, from an antisite's lattice site": [2.62, 2.66, 3.16, 2.66, 3.16, 2.66, 4.35, 5.23, 2.98, 5.23]}}, {"form": 18, "energy, eV": {"r²SCAN": 2.48, "PBEsol": 2.47, "RPBE": 2.33}, "in r²SCAN": {"parts": ["Al vacancy", "Al on Re's site", "Re on Al's site", "Re on Al's site"], "the parts' distances from each other, from an antisite's lattice site": [2.66, 5.23, 5.23, 3.16, 4.35, 2.98]}}, {"form": 19, "energy, eV": {"r²SCAN": 2.8, "PBEsol": 2.87, "RPBE": 2.66}, "in r²SCAN": {"parts": ["Re vacancy", "Al on Re's site", "Re on Al's site", "Re on Al's site", "Re on Al's site"], "the parts' distances from each other, from an antisite's lattice site": [4.22, 2.66, 5.27, 3.16, 2.66, 3.16, 5.27, 5.23, 5.23, 4.22]}}, {"form": 20, "energy, eV": {"r²SCAN": 3.01, "PBEsol": 3.03, "RPBE": 2.85}, "in r²SCAN": {"parts": ["Re vacancy", "Al on Re's site", "Re on Al's site", "Re on Al's site", "Re on Al's site"], "the parts' distances from each other, from an antisite's lattice site": [2.98, 2.66, 4.35, 2.66, 2.66, 3.16, 2.66, 5.23, 2.98, 5.23]}}, {"form": 21, "energy, eV": {"r²SCAN": 3.06, "PBEsol": 3.09, "RPBE": 2.91}, "in r²SCAN": {"parts": ["Re vacancy", "Al on Re's site", "Re on Al's site", "Re on Al's site", "Re on Al's site"], "the parts' distances from each other, from an antisite's lattice site": [2.98, 2.66, 4.35, 4.99, 2.66, 3.16, 2.66, 5.23, 4.22, 5.23]}}, {"form": 22, "energy, eV": {"r²SCAN": 3.16, "PBEsol": 3.19, "RPBE": 2.99}, "in r²SCAN": {"parts": ["Re vacancy", "Al on Re's site", "Re on Al's site", "Re on Al's site", "Re on Al's site"], "the parts' distances from each other, from an antisite's lattice site": [2.98, 2.66, 4.35, 3.16, 2.66, 3.16, 4.35, 5.23, 5.23, 2.98]}}], "hops, with energies likewise": [{"hop": 1, "from form": 10, "to form": 4, "moves": ["Al goes 2.31 Å, from Re's site to Al's site"], "saddle, eV": {"r²SCAN": 1.85, "PBEsol": 1.81, "RPBE": 1.68}}, {"hop": 2, "from form": 12, "to form": 4, "moves": ["Al goes 2.4 Å, from Re's site to Al's site"], "saddle, eV": {"r²SCAN": 2.06, "PBEsol": 2.02, "RPBE": 1.9}}, {"hop": 3, "from form": 3, "to form": 4, "moves": ["Re goes 2.57 Å, from Re's site to Al's site"], "saddle, eV": {"r²SCAN": 2.26, "PBEsol": 2.14, "RPBE": 2.01}}, {"hop": 4, "from form": 16, "to form": 13, "moves": ["Al goes 1.88 Å, from Re's site to Re's site"], "saddle, eV": {"r²SCAN": 2.33, "PBEsol": 2.31, "RPBE": 2.11}}, {"hop": 5, "from form": 15, "to form": 5, "moves": ["Al goes 2.29 Å, from Re's site to Al's site"], "saddle, eV": {"r²SCAN": 2.35, "PBEsol": 2.3, "RPBE": 2.15}}, {"hop": 6, "from form": 17, "to form": 14, "moves": ["Al goes 1.91 Å, from Re's site to Re's site"], "saddle, eV": {"r²SCAN": 2.42, "PBEsol": 2.37, "RPBE": 2.19}}, {"hop": 7, "from form": 6, "to form": 1, "moves": ["Re goes 2.54 Å, from Al's site to Re's site"], "saddle, eV": {"r²SCAN": 2.51, "PBEsol": 2.33, "RPBE": 2.23}}, {"hop": 8, "from form": 1, "to form": 11, "moves": ["Re goes 2.53 Å, from Re's site to Al's site"], "saddle, eV": {"r²SCAN": 2.65, "PBEsol": 2.48, "RPBE": 2.36}}, {"hop": 9, "from form": 18, "to form": 9, "moves": ["Al goes 2.28 Å, from Re's site to Al's site"], "saddle, eV": {"r²SCAN": 2.68, "PBEsol": 2.6, "RPBE": 2.45}}, {"hop": 10, "from form": 2, "to form": 7, "moves": ["Re goes 2.56 Å, from Re's site to Al's site"], "saddle, eV": {"r²SCAN": 2.75, "PBEsol": 2.58, "RPBE": 2.46}}, {"hop": 11, "from form": 8, "to form": 2, "moves": ["Re goes 2.55 Å, from Al's site to Re's site"], "saddle, eV": {"r²SCAN": 2.77, "PBEsol": 2.61, "RPBE": 2.48}}, {"hop": 12, "from form": 4, "to form": 4, "moves": ["Re goes 2.48 Å, from Re's site to Re's site"], "saddle, eV": {"r²SCAN": 3.08, "PBEsol": 2.88, "RPBE": 2.69}}, {"hop": 13, "from form": 9, "to form": 6, "moves": ["Re goes 2.49 Å, from Re's site to Re's site"], "saddle, eV": {"r²SCAN": 3.25, "PBEsol": 3.02, "RPBE": 2.86}}, {"hop": 14, "from form": 7, "to form": 5, "moves": ["Re goes 2.48 Å, from Re's site to Re's site"], "saddle, eV": {"r²SCAN": 3.24, "PBEsol": 3.06, "RPBE": 2.88}}, {"hop": 15, "from form": 3, "to form": 3, "moves": ["Al goes 2.95 Å along about ⟨010⟩, from Al's site to Al's site"], "saddle, eV": {"r²SCAN": 3.47, "PBEsol": 3.34, "RPBE": 3.13}, "r²SCAN Vineyard prefactor from form 1, THz": 3.2}, {"hop": 16, "from form": 5, "to form": 8, "moves": ["Re goes 2.49 Å, from Re's site to Re's site"], "saddle, eV": {"r²SCAN": 3.48, "PBEsol": 3.28, "RPBE": 3.07}}, {"hop": 17, "from form": 1, "to form": 2, "moves": ["Al goes 2.98 Å along about ⟨010⟩, from Al's site to Al's site"], "saddle, eV": {"r²SCAN": 3.54, "PBEsol": 3.42, "RPBE": 3.21}, "r²SCAN Vineyard prefactor from form 1, THz": 5.4}, {"hop": 18, "from form": 11, "to form": 9, "moves": ["Re goes 2.46 Å, from Re's site to Re's site"], "saddle, eV": {"r²SCAN": 3.61, "PBEsol": 3.38, "RPBE": 3.18}}, {"hop": 19, "from form": 14, "to form": 20, "moves": ["Re goes 2.63 Å, from Re's site to Re's site"], "saddle, eV": {"r²SCAN": 4.14, "PBEsol": 3.98, "RPBE": 3.74}}, {"hop": 20, "from form": 19, "to form": 15, "moves": ["Re goes 2.53 Å, from Al's site to Re's site"], "saddle, eV": {"r²SCAN": 4.31, "PBEsol": 4.22, "RPBE": 3.96}}, {"hop": 21, "from form": 13, "to form": 21, "moves": ["Re goes 2.57 Å, from Re's site to Re's site"], "saddle, eV": {"r²SCAN": 4.4, "PBEsol": 4.25, "RPBE": 3.98}}, {"hop": 22, "from form": 20, "to form": 10, "moves": ["Re goes 2.54 Å, from Al's site to Re's site"], "saddle, eV": {"r²SCAN": 4.51, "PBEsol": 4.38, "RPBE": 4.14}}, {"hop": 23, "from form": 21, "to form": 12, "moves": ["Re goes 2.58 Å, from Al's site to Re's site"], "saddle, eV": {"r²SCAN": 4.5, "PBEsol": 4.39, "RPBE": 4.16}}, {"hop": 24, "from form": 22, "to form": 17, "moves": ["Re goes 2.59 Å, from Re's site to Re's site"], "saddle, eV": {"r²SCAN": 4.78, "PBEsol": 4.57, "RPBE": 4.3}}, {"hop": 25, "from form": 18, "to form": 22, "moves": ["Re goes 2.6 Å, from Re's site to Al's site"], "saddle, eV": {"r²SCAN": 4.84, "PBEsol": 4.72, "RPBE": 4.46}, "r²SCAN Vineyard prefactor from form 1, THz": 2400.0}, {"hop": 26, "from form": 16, "to form": 19, "moves": ["Re goes 2.52 Å, from Re's site to Re's site"], "saddle, eV": {"r²SCAN": 4.81, "PBEsol": 4.64, "RPBE": 4.33}, "r²SCAN Vineyard prefactor from form 1, THz": 4300.0}], "directions": {"in the basal plane": {"the hops in one period of r²SCAN's route, each in some orientation and sense": [15, 3, 12, 3, 15, 3, 12, 3], "limiting hop": {"r²SCAN": 15, "PBEsol": 15, "RPBE": 15}, "migration barrier, eV": {"r²SCAN": 3.47, "PBEsol": 3.34, "RPBE": 3.13, "spread": "0.34 eV, or 10% of their mean size"}, "form 1 isn't on this route, whose barrier from its own lowest form is, in eV": {"r²SCAN": 3.22, "PBEsol": 3.1, "RPBE": 2.91}, "activation energy, with its formation, eV": {"r²SCAN": 7.47, "PBEsol": 7.47, "RPBE": 6.86, "spread": "0.61 eV, or 8% of their mean size"}, "r²SCAN migration volume": 7.2, "rates": {"r²SCAN unstable mode, i THz": 7.8, "r²SCAN Vineyard prefactor from form 1, in the fixed cell, THz": 3.2, "prefactor with thermal expansion, as used, THz": 50.0, "log10 of the passages over one such saddle each way, per second, over the number of defects in the lowest form": {"100 °C": {"r²SCAN": -33.2, "PBEsol": -31.4, "RPBE": -28.6, "spread": 4.6}, "300 °C": {"r²SCAN": -16.8, "PBEsol": -15.6, "RPBE": -13.8, "spread": 3.0}, "400 °C": {"r²SCAN": -12.3, "PBEsol": -11.3, "RPBE": -9.7, "spread": 2.6}}}, "log10 of the defect's own diffusion coefficient at 300 °C, in cm²/s": {"r²SCAN": -32.3, "PBEsol": -31.2, "RPBE": -29.4}, "limiting saddle, in r²SCAN": {"moving atoms": [{"element": "Al", "off the straight line": 0.0, "neighbours": {"Re": "4 at 2.35"}, "Bader charge": 1.86, "Bader volume": 6.7}], "structure": {"elements, in order": "Al30Re65", "positions": [[-10.3921, -13.4284, -4.8023], [-7.4515, -13.4284, -4.8157], [-4.5334, -13.4284, -4.815], [-13.4162, -10.4014, -4.7728], [-7.4488, -10.4388, -4.7882], [-4.5114, -10.4154, -4.7886], [-13.4191, -7.4602, -4.7495], [-10.4539, -7.4602, -4.7479], [-8.9465, -8.9591, 0.0097], [-7.4626, -7.4602, -4.7614], [-5.9748, -8.951, 0.0109], [-4.4734, -7.4602, -4.7629], [-2.9808, -8.968, -0.001], [-0.0014, -8.9964, -0.0021], [-13.4163, -4.519, -4.7729], [-10.4317, -4.4963, -4.7759], [-8.9465, -5.9613, 0.0097], [-7.4488, -4.4816, -4.7882], [-5.9749, -5.9694, 0.0109], [-4.5114, -4.505, -4.7887], [-2.9808, -5.9524, -0.001], [-0.0014, -5.924, -0.0021], [-8.9624, -2.9707, -0.0004], [-5.9675, -2.9667, -0.0012], [-2.9661, -2.9657, -0.0135], [-0.0141, -1.492, -0.0134], [-8.9624, -0.0134, -0.0004], [-5.9675, -0.0175, -0.0012], [-2.9661, -0.0184, -0.0135], [1.5047, 1.5122, -4.7759], [-1.5778, -1.4921, -1.7745], [-7.5478, -7.4602, -7.826], [-10.3627, -1.4921, -1.748], [-16.3333, -7.4602, -7.8308], [-7.4544, -1.4921, -1.6335], [-13.4215, -7.4602, -7.9348], [-4.4794, -1.4921, -1.6432], [-10.4496, -7.4602, -7.9339], [-1.4877, -10.4789, -1.6205], [-7.4562, -16.443, -7.9539], [-11.9205, -11.9038, -3.1946], [-16.4167, -16.4417, -7.9534], [-7.4548, -10.4556, -1.6114], [-13.4238, -16.4242, -7.9462], [-4.4817, -10.4571, -1.6127], [-10.447, -16.4283, -7.9526], [-1.4892, -7.4602, -1.6001], [-7.456, -13.4284, -7.9683], [-10.4456, -7.4602, -1.6011], [-16.4148, -13.4283, -7.9619], [-14.9431, -14.9425, -6.4034], [-3.0298, -3.0184, -3.2326], [-7.4594, -7.4602, -1.6068], [-13.4283, -13.4283, -7.9238], [-11.9226, -14.9347, -6.3891], [-11.9205, -3.0166, -3.1946], [-4.4769, -7.4602, -1.607], [-10.4449, -13.4283, -7.9502], [-8.9431, -14.9317, -6.4311], [-8.9192, -3.0057, -3.2007], [-5.9712, -14.9263, -6.4368], [-5.9714, -2.9863, -3.179], [-1.4877, -4.4415, -1.6206], [-7.4562, -10.4137, -7.9539], [-10.4462, -4.445, -1.6101], [-16.4167, -10.415, -7.9535], [-14.9431, -11.9142, -6.4033], [-3.0298, -11.902, -3.2326], [-7.4548, -4.4648, -1.6114], [-13.4238, -10.4325, -7.9462], [-11.9226, -11.922, -6.3891], [-10.4462, -10.4754, -1.6101], [-4.4817, -4.4633, -1.6127], [-10.447, -10.4284, -7.9526], [-8.9431, -11.925, -6.4311], [-8.9192, -11.9147, -3.2006], [-5.9712, -11.9304, -6.4368], [-5.9714, -11.9341, -3.179], [-14.894, -8.9663, -6.3676], [-2.9804, -8.9581, -3.1375], [-11.934, -8.9482, -6.3864], [-11.934, -8.9541, -3.1269], [-8.9792, -8.9669, -6.3632], [-8.9546, -8.9579, -3.1371], [-5.9726, -8.9671, -6.4027], [-5.9708, -8.9488, -3.1524], [-14.894, -5.9541, -6.3676], [-2.9804, -5.9623, -3.1375], [-11.934, -5.9722, -6.3865], [-11.934, -5.9663, -3.1269], [-8.9792, -5.9536, -6.3632], [-8.9546, -5.9625, -3.1371], [-5.9726, -5.9533, -6.4028], [-5.9708, -5.9715, -3.1525], [-13.4304, -13.4284, -4.8118]]}}}, "along c": {"the hops in one period of r²SCAN's route, each in some orientation and sense": [26, 20, 5, 16, 11, 10, 14, 5, 20, 26, 4, 21, 23, 2, 12, 2, 23, 21, 4], "limiting hop": {"r²SCAN": 26, "PBEsol": 26, "RPBE": 26}, "migration barrier, eV": {"r²SCAN": 4.81, "PBEsol": 4.64, "RPBE": 4.33, "spread": "0.48 eV, or 10% of their mean size"}, "form 1 isn't on this route, whose barrier from its own lowest form is, in eV": {"r²SCAN": 4.58, "PBEsol": 4.42, "RPBE": 4.13}, "activation energy, with its formation, eV": {"r²SCAN": 8.82, "PBEsol": 8.77, "RPBE": 8.07, "spread": "0.75 eV, or 9% of their mean size"}, "r²SCAN migration volume": 6.0, "rates": {"r²SCAN unstable mode, i THz": 3.1, "r²SCAN Vineyard prefactor from form 1, in the fixed cell, THz": 4300.0, "doubt": "This prefactor is over a hundred times our hops' median. Higher saddles tend to have larger ones, as they soften more of the vibrations. We haven't tested whether the harmonic approximation holds there, so these rates may be far off.", "prefactor with thermal expansion, as used, THz": 44000.0, "log10 of the passages over one such saddle each way, per second, over the number of defects in the lowest form": {"100 °C": {"r²SCAN": -48.4, "PBEsol": -46.0, "RPBE": -41.9, "spread": 6.5}, "300 °C": {"r²SCAN": -25.7, "PBEsol": -24.1, "RPBE": -21.5, "spread": 4.2}, "400 °C": {"r²SCAN": -19.4, "PBEsol": -18.1, "RPBE": -15.8, "spread": 3.6}}}, "log10 of the defect's own diffusion coefficient at 300 °C, in cm²/s": {"r²SCAN": -40.6, "PBEsol": -39.1, "RPBE": -36.4}, "limiting saddle, in r²SCAN": {"moving atoms": [{"element": "Re", "off the straight line": 0.05, "neighbours": {"Re": "2 at 2.53, 3 at 2.57, 1 at 2.63", "Al": "1 at 2.95, 2 at 3.08"}, "Bader charge": 0.01, "Bader volume": 17.2, "moment": 0.4}], "structure": {"elements, in order": "Al30Re65", "positions": [[-10.485, -13.3885, -4.7143], [-7.451, -13.4396, -4.7904], [-4.5197, -13.4399, -4.7785], [-13.3885, -10.4851, -4.7142], [-7.426, -10.4325, -4.792], [-4.4975, -10.4201, -4.7816], [-13.4396, -7.4509, -4.7905], [-10.4325, -7.4259, -4.7921], [-8.9417, -8.9417, -0.0003], [-7.4668, -7.4668, -4.7746], [-5.9744, -8.9456, 0.0114], [-4.4757, -7.4581, -4.785], [-2.9964, -8.9378, 0.0097], [-0.027, -8.9358, 0.0016], [-13.4399, -4.5197, -4.7785], [-10.4201, -4.4976, -4.7816], [-8.9456, -5.9744, 0.0114], [-7.4581, -4.4758, -4.785], [-5.972, -5.972, 0.0172], [-4.457, -4.457, -4.7375], [-2.9851, -5.9742, 0.0061], [0.0047, -5.9773, 0.0156], [-8.9378, -2.9965, 0.0097], [-5.9741, -2.9851, 0.006], [-2.9322, -2.9322, -0.064], [-0.0579, -2.9369, -0.0496], [-8.9358, -0.027, 0.0015], [-5.9772, 0.0047, 0.0156], [-2.9369, -0.0579, -0.0496], [1.3475, 1.3476, -1.7923], [-0.6573, -0.6573, -2.6178], [-7.4344, -7.4344, -7.8899], [-10.4009, -1.5344, -1.6048], [-16.4097, -7.4655, -7.9394], [-7.4425, -1.4998, -1.6057], [-13.4287, -7.4673, -7.9369], [-4.5251, -1.4837, -1.619], [-10.4222, -7.4639, -7.9784], [-1.5344, -10.4009, -1.6049], [-7.4655, -16.4097, -7.9393], [-10.4923, -10.4922, -4.642], [-16.4589, -16.4589, -8.0014], [-7.4514, -10.4371, -1.6301], [-13.4461, -16.4129, -7.9665], [-4.4892, -10.4414, -1.6021], [-10.4313, -16.42, -7.9653], [-1.4998, -7.4425, -1.6057], [-7.4673, -13.4287, -7.9369], [-10.4371, -7.4514, -1.6301], [-16.4129, -13.4461, -7.9665], [-14.9499, -14.9499, -6.3893], [-2.9004, -2.9005, -3.0544], [-7.4489, -7.4489, -1.5932], [-13.4384, -13.4384, -7.9324], [-11.9129, -14.9475, -6.3921], [-11.9262, -3.0372, -3.1761], [-4.482, -7.4514, -1.6075], [-10.4408, -13.4301, -7.9497], [-8.9667, -14.9113, -6.3888], [-8.9321, -3.0013, -3.1735], [-5.9608, -14.9269, -6.3956], [-5.9678, -2.9909, -3.1554], [-1.4837, -4.5251, -1.619], [-7.4639, -10.4223, -7.9784], [-10.4414, -4.4892, -1.6021], [-16.42, -10.4313, -7.9653], [-14.9475, -11.913, -6.3922], [-3.0372, -11.9263, -3.1761], [-7.4513, -4.482, -1.6075], [-13.4301, -10.4408, -7.9497], [-11.9011, -11.9011, -6.4202], [-12.0137, -12.0137, -0.1233], [-4.4743, -4.4744, -1.6055], [-10.4212, -10.4212, -7.9772], [-8.9435, -11.9173, -6.3987], [-8.9161, -11.953, -3.2009], [-5.9687, -11.9319, -6.419], [-5.9827, -11.9326, -3.1692], [-14.9113, -8.9667, -6.3888], [-3.0013, -8.9322, -3.1735], [-11.9173, -8.9435, -6.3987], [-11.9531, -8.916, -3.201], [-8.9807, -8.9807, -6.3476], [-8.943, -8.943, -3.1372], [-5.9651, -8.9599, -6.3926], [-5.9676, -8.9399, -3.1544], [-14.9269, -5.9608, -6.3956], [-2.9909, -5.9678, -3.1554], [-11.9319, -5.9687, -6.4191], [-11.9326, -5.9827, -3.1692], [-8.9599, -5.9651, -6.3926], [-8.9399, -5.9676, -3.1544], [-5.9561, -5.9561, -6.3702], [-5.9647, -5.9648, -3.1693], [-13.4442, -13.4442, -4.896]]}}}}, "for reference, copper's vacancy, calculated alike": {"migration barrier, eV": {"r²SCAN": 0.81, "PBEsol": 0.82, "RPBE": 0.69}, "activation energy, with its formation, eV": {"r²SCAN": 1.96, "PBEsol": 2.07, "RPBE": 1.68}}, "doubts": ["Some of these results are doubtful; see the notes after them."], "notes_on_the_results": {"doubts": ["The search found other magnetic states, lower by up to 0.04 eV in r²SCAN. Their energies are used, but their structures weren't relaxed again. r²SCAN tends to overstate metals' magnetism."]}, "run_times": ["r²SCAN relaxation of the crystal, and its stresses in each functional, in our DFT code (3 atoms): 130 s on 16 vCPUs (AMD EPYC).", "r²SCAN relaxation in our DFT code (96 atoms): 7 s on one H200.", "r²SCAN single point, with a search for lower electronic states, in our DFT code (96 atoms): 17 s on one H200.", "PBEsol single point, with a search for lower electronic states, in our DFT code (96 atoms): 13 s on one H200.", "RPBE single point, with a search for lower electronic states, in our DFT code (96 atoms): 13 s on one H200.", "r²SCAN vibrations in our DFT code, 2 runs (96 atoms): 12 to 13 s each on one H200.", "search for forms and paths on a learned potential (95 atoms): 3,258 s on 16 vCPUs (AMD EPYC).", "r²SCAN single points on proposed structures in our DFT code, 10 runs (95 atoms): 12 to 21 s each on one H100.", "r²SCAN relaxation in our DFT code, 23 runs (95 atoms): 9 to 18 s each on one H100.", "r²SCAN climbing-image elastic band in our DFT code, 26 runs (95 atoms): 27 to 68 s each on one H100.", "r²SCAN single point, with a search for lower electronic states, in our DFT code, 48 runs (95 atoms): 19 to 35 s each on one H100.", "PBEsol single point, with a search for lower electronic states, in our DFT code, 48 runs (95 atoms): 13 to 28 s each on one H100.", "RPBE single point, with a search for lower electronic states, in our DFT code, 48 runs (95 atoms): 14 to 31 s each on one H100.", "r²SCAN vibrations, for some of the atoms, in our DFT code, 17 runs (95 atoms): 95 to 184 s each on one H100.", "search for forms and paths on a learned potential (95 atoms): 1,653 s on 32 vCPUs (AMD EPYC)."]}